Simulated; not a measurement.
{"material": "P2/c NiWO₄(120) on Fm-3m ZrO₂(110)", "family": "junctions of semiconductors and insulators", "design": {"substrate": "ZrO2 Fm-3m", "film": "NiWO4", "fit": 1}, "method": "One abrupt interface between two stoichiometric slabs in vacuum, at 0 K, with the film strained to the substrate. Indices are on the axes of each space group's standard setting. Each crystal was relaxed beforehand in r²SCAN+rVV10 in VASP. The learned potential PET-MAD ranked its faces and endings, and with D3 chose the arrangement, and but for magnetic metals and some other magnets set the film's thinning and inner displacements and each slab's far face, which DFT holds as they are. r²SCAN+rVV10 in our DFT code (PAW, 480 eV, dipole correction) relaxed up to 6 Å on each side of the interface, and the same atoms of each slab alone, for up to three pairs of endings. The values are those of the pair with the highest work of separation less the cost of its two cuts, which is the potential's less what the bare slabs gain in DFT. Band edges are those of the unstrained bulk crystals in HSE06, plus any spin–orbit shift from r²SCAN in VASP, lined up by the atoms' potentials in each slab's middle, and followed to the interface along any field there.", "check_against_measurements": {"summary": "The valence offsets were compared with published measurements on 103 pairs, whatever face was measured, and the conduction offsets on 40, many of them derived from measured gaps. They were 0.91 and 0.93 eV off (root mean square). Half of the valence offsets were within 0.38 eV, but 19 missed by over 1 eV, and the worst by 3.9 eV. Sorted afterwards, those with a face that is said to be made neutral by a partly filled plane, or with a warning of a field, did no better than predicting no change, and those with a gap of over 6 eV were about 1.2 eV off. The work and the dipole are unchecked. About a fifth of the library was added after this comparison: most of its magnets, ordered alloys and semimetals, every crystal of over 24 atoms, and those with Pr, Nd or a noble gas.", "properties": {"valence offset": {"bar": "missed, with a mean error in a change of 0.92 eV, against a bar of 0.35 and 1.76 for predicting no change", "least_change_taken_as_resolved": "0.95 eV"}, "conduction offset": {"bar": "missed, with a mean error in a change of 0.70 eV, against a bar of 0.35 and 1.42 for predicting no change", "least_change_taken_as_resolved": "0.95 eV"}}}, "known_limit": "Our DFT code often warns that a k-mesh, which is shifted off Γ, lacks the crystal's symmetry. For 107 bulk crystals with that warning, the HSE06 gaps were within 0.1 eV of VASP's. Its effect on the slabs is untested.", "warnings": ["HSE06 can miss a magnet's gap by over 1 eV. It makes those of iron(III)'s and chromium(III)'s oxides too wide, and those of manganese(II)'s compounds too narrow.", "Nothing tests how far the two crystals would react in time, or whether this interface could be grown. Other faces, endings or oxygen contents can give very different values."], "caution": "Some of these results are doubtful; see the notes after them.", "substrate": {"formula": "ZrO2", "space_group": "Fm-3m", "lattice_lengths_A": [5.081, 5.081, 5.081], "face": "(110)", "cells_in_the_ending": 1, "outer_planes_before_relaxing": "ZrO₂, ZrO₂ at 1.8 Å", "on_the_relaxed_bare_face": "each element's outermost atom lies at a depth of 0.0 Å for O and 0.3 Å for Zr", "hse06_gap_eV": 5.0, "r2scan_rvv10_gap_without_spin_orbit_coupling_eV": 3.89, "spin_orbit_coupling_included": true, "bare_ionisation_energy_eV": 6.53, "bare_electron_affinity_eV": 1.54}, "film": {"formula": "NiWO4", "space_group": "P2/c", "lattice_lengths_A": [4.557, 5.634, 4.89], "face": "(120)", "cells_in_the_ending": 1, "outer_planes_before_relaxing": "Ni, O₂ at 0.4 Å, WO at 1.4 Å, O₃ at 1.7 Å (the cut goes through a plane of O₄, and leaves it partly filled, with O₂)", "on_the_relaxed_bare_face": "each element's outermost atom lies at a depth of 0.0 Å for O, 0.6 Å for Ni and 1.3 Å for W", "note": "The lattice lengths are the unstrained crystal's, and the bare levels the strained film's.", "hse06_gap_eV": 3.89, "r2scan_rvv10_gap_without_spin_orbit_coupling_eV": 2.11, "spin_orbit_coupling_included": false, "bare_ionisation_energy_eV": 8.13, "bare_electron_affinity_eV": 4.24}, "fit": "1 cell of NiWO₄(120) on 3 of ZrO₂(110), with [001] along [001], in 54.8 Å² and 195 atoms; the film is strained by +3.9% and +0.6% in the plane and −0.8% along its normal", "values": {"valence_offset_eV": 0.18, "conduction_offset_eV": -0.93, "work_of_separation_J_per_m2": 1.72, "shortest_distance_across_A": 1.92, "interface_dipole_eV": 1.78, "alignment": "straddling (type I), with the lower conduction edge in NiWO₄ and the higher valence edge in NiWO₄"}, "standard_errors": {}, "definitions": {"valence_offset_eV": "The film's valence edge less the substrate's.", "conduction_offset_eV": "The film's conduction edge less the substrate's.", "work_of_separation_J_per_m2": "The energy to part the interface into two relaxed slabs, with the film still strained.", "shortest_distance_across_A": "The shortest distance between an atom of the substrate and one of the film.", "interface_dipole_eV": "How far joining raises the film's levels against the substrate's, from where a common vacuum level puts them."}, "search": ["the learned potential PET-MAD, with D3's dispersion, relaxed 32 placings, and has a work of separation of 1.67 J/m² for this one", "ZrO₂ ends, before relaxing and in one cell of its face, in ZrO₂, ZrO₂ at 1.8 Å", "NiWO₄ ends, before relaxing and in one cell of its face, in Ni, O₂ at 0.4 Å, WO at 1.4 Å, O₃ at 1.7 Å (the cut goes through a plane of O₄, and leaves it partly filled, with O₂)", "the potential has no spin, and was given Mg in place of Ni"], "other_endings": [], "bonding": "shortest distance across 1.92 Å (W–O, the film's atom first); contacts within 1.17 times their covalent radii and 0.7 Å of both atoms' shortest: W–O 3.7 per nm² at 1.92–2.24 Å, Ni–O 3.7 per nm² at 1.92–2.06 Å, O–Zr 7.3 per nm² at 2.10–2.40 Å", "magnetism": ["bulk NiWO₄ is antiferromagnetic, with 1.6 µB on Ni, which came lowest from 7 collinear starts in VASP's r²SCAN before it was relaxed, by 11 meV for each magnetic atom; longer and non-collinear orders weren't tried, and the real crystal's may differ", "in our DFT code's spheres, which differ from VASP's, its magnetic atoms nearest the interface have 1.6 µB on Ni, against 1.6 µB on Ni at the bare face; inside the slab they have 1.6 µB on Ni", "NiWO₄'s cells are counted as magnetic ones, and its slab's moments needn't cancel", "NiWO₄'s edges leave out spin–orbit coupling", "with spins started as in the bulk, the joined cell has 0.0 µB, and its parts 0.0"], "moments_of_the_structures_atoms_bohr_magnetons": [-0.0, 0.0, 0.0, -0.0, 0.0, -0.0, -0.0, -0.0, 0.0, 0.0, -0.0, 0.0, -0.0, -0.0, -0.0, 0.0, 0.0, 0.0, -0.0, 0.0, 0.0, 0.0, -0.0, -0.0, -0.0, 0.0, 0.0, 0.0, 0.0, 0.0, 0.0, 0.0, 0.02, -0.0, -0.0, -0.0, 0.0, -0.0, -0.0, 0.0, 0.0, 0.0, -0.0, 0.0, -0.0, 0.0, 0.0, -0.0, 0.0, -0.0, 0.0, 0.0, 0.0, 0.0, 0.0, 0.0, 0.0, 0.0, 0.0, 0.0, 0.0, 0.0, 0.0, 0.0, 0.0, -0.0, 0.0, -0.0, -0.0, -0.0, -0.0, 0.0, -0.0, 0.0, -0.0, -0.0, -0.0, 0.0, 0.0, 0.0, -0.0, 0.0, 0.0, 0.0, -0.0, 0.0, 0.0, 0.0, -0.0, -0.0, -0.0, 0.0, 0.0, 0.0, 0.0, 0.0, 0.0, 0.06, 0.07, -1.6, -0.03, -0.05, -0.01, -0.03, 0.03, 0.02, -0.04, 0.0, 1.67, 0.02, -0.1, 0.02, -0.07, -1.64, -0.0, 0.02, -0.04, -0.07, 0.03, -0.0, -1.64, -0.05, 0.02, -0.03, 0.05, 1.65, -0.0, -0.02, 0.05, 0.05, -0.02, -0.0, 1.65, 0.05, -0.02, 0.02, -0.05, -1.64, 0.0, 0.02, -0.05, -0.06, 0.02, -0.0, -1.64, -0.05, 0.02, -0.02, 0.05, 1.64, -0.0, -0.02, 0.05, 0.06, -0.02, -0.0, 1.64, 0.05, -0.02, 0.02, -0.05, -1.64, 0.0, 0.02, -0.06, -0.05, 0.02, -0.0, -1.61, -0.06, 0.02, -0.02, 0.06, 1.64, 0.0, -0.04, 0.07, 0.05, -0.02, 0.01, 1.65, 0.05, -0.02, 0.01, -0.02, -1.61, -0.01, 0.03, -0.02, -0.04, 0.03, 0.01, 0.07, 0.02, 1.57], "structure": {"cell_A": [[0.0, 5.081, 0.0], [-10.778, 0.0, 0.0], [0.0, 0.0, 51.84]], "symbols": "Zr O O Zr O O Zr O O Zr O O Zr O O Zr O O Zr O O Zr O O Zr O O Zr O O Zr O O Zr O O Zr O O Zr O O Zr O O Zr O O Zr O O Zr O O Zr O O Zr O O Zr O O Zr O O Zr O O Zr O O Zr O O Zr O O Zr O O Zr O O Zr O O Zr O O Zr O O Zr O O Zr O O Ni O O W O O O O W Ni O O O O Ni W O O O O W Ni O O O O Ni W O O O O W Ni O O O O Ni W O O O O W Ni O O O O Ni W O O O O W Ni O O O O Ni W O O O O W Ni O O O O Ni W O O O O W Ni O O O O Ni W O O O O W O O Ni", "substrate_atoms": 99, "positions_from_the_learned_potential_A": [[-7.18, 5.08, 6.83], [-5.39, 1.23, 6.56], [-5.39, 3.86, 6.56], [-5.39, 2.54, 8.22], [-7.18, 3.8, 8.4], [-7.18, 1.27, 8.4], [-7.19, 0.0, 10.27], [-5.39, 1.27, 10.19], [-5.39, 3.82, 10.19], [-5.39, 2.54, 11.98], [-7.19, 3.81, 11.98], [-7.19, 1.27, 11.98], [-7.19, 0.0, 13.78], [-5.39, 1.27, 13.78], [-5.39, 3.81, 13.78], [-5.39, 2.54, 15.57], [-7.19, 3.81, 15.57], [-7.19, 1.27, 15.57], [-7.19, 0.0, 17.37], [-5.39, 1.27, 17.37], [-5.39, 3.81, 17.37], [-5.39, 2.54, 19.17], [-7.19, 3.81, 19.17], [-7.19, 1.27, 19.17], [-7.16, 5.07, 20.99], [-5.37, 1.2, 21.02], [-5.38, 3.73, 20.89], [-5.37, 2.5, 22.68], [-6.61, 4.14, 22.97], [-7.29, 1.48, 22.7], [-7.26, 0.14, 24.63], [-5.44, 1.39, 24.51], [-4.64, 3.88, 25.59], [-3.59, 5.08, 6.83], [-1.8, 1.23, 6.56], [-1.8, 3.86, 6.56], [-1.79, 2.54, 8.22], [-3.59, 3.8, 8.4], [-3.59, 1.27, 8.4], [-3.59, 0.0, 10.27], [-1.8, 1.27, 10.19], [-1.8, 3.82, 10.19], [-1.8, 2.54, 11.98], [-3.59, 3.81, 11.98], [-3.59, 1.27, 11.98], [-3.59, 0.0, 13.78], [-1.8, 1.27, 13.78], [-1.8, 3.81, 13.78], [-1.8, 2.54, 15.57], [-3.59, 3.81, 15.57], [-3.59, 1.27, 15.57], [-3.59, 0.0, 17.37], [-1.8, 1.27, 17.37], [-1.8, 3.81, 17.37], [-1.8, 2.54, 19.17], [-3.59, 3.81, 19.17], [-3.59, 1.27, 19.17], [-3.55, 5.04, 20.95], [-1.79, 1.08, 20.87], [-1.93, 3.63, 20.99], [-1.89, 2.71, 23.01], [-3.72, 3.94, 22.92], [-3.52, 1.36, 22.81], [-3.46, 0.25, 24.66], [-1.7, 1.38, 24.62], [-1.82, 3.99, 24.62], [-10.78, 5.08, 6.83], [-8.98, 1.23, 6.56], [-8.98, 3.86, 6.56], [-8.98, 2.54, 8.22], [-10.78, 3.8, 8.4], [-10.78, 1.27, 8.4], [-0.0, 0.0, 10.27], [-8.98, 1.27, 10.19], [-8.98, 3.82, 10.19], [-8.98, 2.54, 11.98], [0.0, 3.81, 11.98], [0.0, 1.27, 11.98], [0.0, 0.0, 13.78], [-8.98, 1.27, 13.78], [-8.98, 3.81, 13.78], [-8.98, 2.54, 15.57], [0.0, 3.81, 15.57], [0.0, 1.27, 15.57], [0.0, 0.0, 17.37], [-8.98, 1.27, 17.37], [-8.98, 3.81, 17.37], [-8.98, 2.54, 19.17], [0.0, 3.81, 19.17], [0.0, 1.27, 19.17], [-0.05, 0.03, 20.9], [-9.02, 1.13, 20.89], [-8.85, 3.7, 21.06], [-9.07, 2.5, 22.74], [-0.16, 3.92, 22.68], [-0.02, 1.4, 22.7], [-0.04, 0.05, 24.34], [-9.04, 1.35, 24.67], [-8.94, 4.0, 24.09], [-2.47, 4.11, 44.72], [-1.08, 2.82, 45.13], [-4.33, 4.26, 45.28], [-5.41, 5.01, 44.06], [-4.73, 1.55, 43.89], [-7.15, 5.07, 44.35], [-9.77, 1.27, 44.02], [-1.67, 0.57, 43.74], [-0.44, 2.13, 43.6], [-8.8, 4.77, 43.13], [-7.86, 3.01, 42.67], [-2.39, 3.31, 42.81], [-10.63, 3.73, 42.82], [-5.11, 4.1, 42.55], [-4.1, 2.33, 42.17], [-1.66, 4.81, 41.85], [-0.57, 1.3, 41.69], [-3.2, 0.51, 41.43], [-5.86, 1.5, 41.41], [-8.48, 0.66, 41.34], [-7.48, 2.26, 41.14], [-5.07, 4.82, 40.62], [-3.94, 3.04, 40.26], [-9.11, 3.17, 40.25], [-6.8, 3.85, 40.23], [-1.17, 4.01, 40.33], [-0.09, 2.24, 39.87], [-8.43, 4.78, 39.39], [-7.39, 1.29, 39.16], [-10.05, 0.37, 39.06], [-1.94, 1.58, 39.02], [-4.59, 0.66, 38.92], [-3.56, 2.25, 38.7], [-1.11, 4.82, 38.3], [-10.75, 2.96, 37.93], [-5.22, 3.16, 37.86], [-2.87, 3.87, 37.84], [-8.11, 4.06, 37.78], [-6.98, 2.21, 37.41], [-4.53, 4.78, 37.01], [-3.49, 1.29, 36.79], [-6.15, 0.36, 36.69], [-8.81, 1.58, 36.64], [-0.7, 0.66, 36.54], [-10.44, 2.25, 36.32], [-7.99, 4.82, 35.92], [-6.85, 2.96, 35.55], [-1.32, 3.15, 35.49], [-9.75, 3.87, 35.47], [-4.21, 4.06, 35.4], [-3.08, 2.2, 35.03], [-0.63, 4.77, 34.63], [-10.37, 1.28, 34.41], [-2.25, 0.36, 34.31], [-4.92, 1.57, 34.27], [-7.57, 0.65, 34.17], [-6.54, 2.24, 33.94], [-4.09, 4.81, 33.55], [-2.95, 2.95, 33.18], [-8.2, 3.15, 33.11], [-5.85, 3.86, 33.09], [-0.31, 4.05, 33.02], [-9.96, 2.2, 32.66], [-7.51, 4.77, 32.26], [-6.47, 1.28, 32.03], [-9.13, 0.35, 31.93], [-1.02, 1.56, 31.89], [-3.67, 0.65, 31.79], [-2.63, 2.25, 31.57], [-0.21, 4.76, 31.17], [-9.87, 3.0, 30.72], [-4.32, 3.21, 30.73], [-1.98, 3.86, 30.74], [-7.11, 4.03, 30.67], [-6.03, 2.26, 30.27], [-3.68, 4.79, 29.85], [-2.65, 1.3, 29.66], [-5.26, 0.49, 29.44], [-7.78, 1.5, 29.46], [-10.47, 0.67, 29.5], [-9.32, 2.31, 29.16], [-6.92, 4.89, 28.44], [-5.83, 3.08, 28.13], [-0.54, 3.3, 28.42], [-8.75, 3.85, 28.29], [-3.25, 4.0, 28.33], [-2.43, 2.25, 27.89], [-0.01, 4.92, 27.8], [-9.61, 1.47, 27.41], [-1.45, 0.63, 27.26], [-3.91, 1.55, 26.59], [-6.74, 0.95, 26.64], [-5.54, 2.47, 26.46], [-7.09, 3.44, 25.76], [-10.22, 4.26, 26.18], [-8.9, 2.76, 26.01]], "relaxed_positions_A": [[-7.18, 5.08, 6.83], [-5.39, 1.23, 6.56], [-5.39, 3.86, 6.56], [-5.39, 2.54, 8.22], [-7.18, 3.8, 8.4], [-7.18, 1.27, 8.4], [-7.19, 0.0, 10.27], [-5.39, 1.27, 10.19], [-5.39, 3.82, 10.19], [-5.39, 2.54, 11.98], [-7.19, 3.81, 11.98], [-7.19, 1.27, 11.98], [-7.19, 0.0, 13.78], [-5.39, 1.27, 13.78], [-5.39, 3.81, 13.78], [-5.39, 2.54, 15.57], [-7.19, 3.81, 15.57], [-7.19, 1.27, 15.57], [-7.19, 0.0, 17.37], [-5.39, 1.27, 17.37], [-5.39, 3.81, 17.37], [-5.39, 2.54, 19.17], [-7.19, 3.81, 19.17], [-7.19, 1.27, 19.17], [-7.15, 5.07, 21.01], [-5.35, 1.18, 21.02], [-5.39, 3.7, 20.91], [-5.37, 2.48, 22.7], [-6.63, 4.12, 23.0], [-7.26, 1.47, 22.65], [-7.22, 0.04, 24.72], [-5.47, 1.36, 24.54], [-4.77, 3.87, 25.54], [-3.59, 5.08, 6.83], [-1.8, 1.23, 6.56], [-1.8, 3.86, 6.56], [-1.79, 2.54, 8.22], [-3.59, 3.8, 8.4], [-3.59, 1.27, 8.4], [-3.59, 0.0, 10.27], [-1.8, 1.27, 10.19], [-1.8, 3.82, 10.19], [-1.8, 2.54, 11.98], [-3.59, 3.81, 11.98], [-3.59, 1.27, 11.98], [-3.59, 0.0, 13.78], [-1.8, 1.27, 13.78], [-1.8, 3.81, 13.78], [-1.8, 2.54, 15.57], [-3.59, 3.81, 15.57], [-3.59, 1.27, 15.57], [-3.59, 0.0, 17.37], [-1.8, 1.27, 17.37], [-1.8, 3.81, 17.37], [-1.8, 2.54, 19.17], [-3.59, 3.81, 19.17], [-3.59, 1.27, 19.17], [-3.55, 5.02, 20.96], [-1.8, 1.06, 20.9], [-1.92, 3.6, 21.0], [-1.9, 2.68, 23.02], [-3.72, 3.93, 22.93], [-3.54, 1.35, 22.83], [-3.48, 0.21, 24.67], [-1.7, 1.35, 24.62], [-1.84, 3.96, 24.65], [-10.78, 5.08, 6.83], [-8.98, 1.23, 6.56], [-8.98, 3.86, 6.56], [-8.98, 2.54, 8.22], [-10.78, 3.8, 8.4], [-10.78, 1.27, 8.4], [-0.0, 0.0, 10.27], [-8.98, 1.27, 10.19], [-8.98, 3.82, 10.19], [-8.98, 2.54, 11.98], [0.0, 3.81, 11.98], [0.0, 1.27, 11.98], [0.0, 0.0, 13.78], [-8.98, 1.27, 13.78], [-8.98, 3.81, 13.78], [-8.98, 2.54, 15.57], [0.0, 3.81, 15.57], [0.0, 1.27, 15.57], [0.0, 0.0, 17.37], [-8.98, 1.27, 17.37], [-8.98, 3.81, 17.37], [-8.98, 2.54, 19.17], [0.0, 3.81, 19.17], [0.0, 1.27, 19.17], [-0.05, 0.01, 20.91], [-9.03, 1.1, 20.89], [-8.85, 3.68, 21.07], [-9.05, 2.46, 22.73], [-0.16, 3.91, 22.7], [-0.02, 1.38, 22.71], [-0.07, 0.02, 24.35], [-8.97, 1.24, 24.64], [-8.96, 3.91, 24.13], [-2.45, 4.16, 44.62], [-1.05, 2.86, 45.03], [-4.31, 4.3, 45.18], [-5.38, 5.06, 43.96], [-4.7, 1.6, 43.79], [-7.12, 5.11, 44.25], [-9.74, 1.31, 43.92], [-1.64, 0.61, 43.64], [-0.42, 2.17, 43.51], [-8.77, 4.81, 43.03], [-7.83, 3.05, 42.57], [-2.36, 3.36, 42.71], [-10.6, 3.77, 42.72], [-5.09, 4.14, 42.45], [-4.08, 2.37, 42.07], [-1.63, 4.86, 41.75], [-0.54, 1.34, 41.59], [-3.17, 0.55, 41.33], [-5.83, 1.54, 41.31], [-8.45, 0.7, 41.24], [-7.45, 2.3, 41.04], [-5.05, 4.86, 40.52], [-3.91, 3.09, 40.16], [-9.09, 3.21, 40.15], [-6.77, 3.89, 40.13], [-1.14, 4.06, 40.23], [-0.06, 2.28, 39.78], [-8.4, 4.83, 39.29], [-7.37, 1.34, 39.06], [-10.02, 0.41, 38.97], [-1.91, 1.62, 38.92], [-4.57, 0.71, 38.82], [-3.53, 2.3, 38.6], [-1.09, 4.87, 38.2], [-10.72, 3.0, 37.83], [-5.19, 3.2, 37.77], [-2.84, 3.92, 37.75], [-8.08, 4.1, 37.68], [-6.95, 2.25, 37.31], [-4.5, 4.82, 36.91], [-3.47, 1.33, 36.69], [-6.12, 0.4, 36.59], [-8.79, 1.62, 36.54], [-0.67, 0.7, 36.45], [-10.41, 2.29, 36.22], [-7.97, 4.86, 35.83], [-6.82, 3.0, 35.46], [-1.29, 3.19, 35.39], [-9.72, 3.91, 35.37], [-4.18, 4.1, 35.3], [-3.05, 2.25, 34.93], [-0.6, 4.81, 34.54], [-10.34, 1.32, 34.31], [-2.23, 0.4, 34.21], [-4.89, 1.61, 34.17], [-7.55, 0.69, 34.07], [-6.51, 2.28, 33.84], [-4.07, 4.86, 33.45], [-2.92, 2.99, 33.08], [-8.17, 3.19, 33.01], [-5.82, 3.9, 32.99], [-0.28, 4.09, 32.93], [-9.93, 2.24, 32.56], [-7.48, 4.81, 32.16], [-6.45, 1.32, 31.93], [-9.1, 0.39, 31.84], [-0.99, 1.61, 31.79], [-3.65, 0.69, 31.69], [-2.6, 2.3, 31.47], [-0.15, 4.82, 31.14], [-9.85, 3.06, 30.71], [-4.32, 3.24, 30.67], [-1.96, 3.93, 30.67], [-7.06, 4.06, 30.56], [-6.02, 2.31, 30.15], [-3.66, 4.82, 29.78], [-2.64, 1.36, 29.57], [-5.23, 0.56, 29.38], [-7.76, 1.55, 29.43], [-10.47, 0.74, 29.49], [-9.31, 2.39, 29.11], [-6.92, 4.89, 28.61], [-5.87, 3.11, 28.15], [-0.54, 3.33, 28.42], [-8.76, 3.98, 28.36], [-3.24, 3.98, 28.28], [-2.4, 2.29, 27.82], [-0.0, 4.96, 27.82], [-9.61, 1.57, 27.38], [-1.45, 0.68, 27.27], [-3.91, 1.57, 26.61], [-6.66, 0.85, 26.73], [-5.58, 2.42, 26.51], [-7.18, 3.3, 25.78], [-10.19, 4.34, 26.2], [-9.04, 2.75, 25.83]], "largest_force_eV_per_A": 0.07}, "notes_on_the_results": {"warnings": ["NiWO₄'s bare levels, and so the dipole, are those of its partly filled plane, and may be far from a real surface's. So may the line-up, where the crystals hardly bond.", "The crystals have begun to react or mix, and the values include that. These atoms have lost at least half of their shortest bonds to their own crystal, and are bonded to the other: 1 O of ZrO₂ (from Zr to W).", "Alone, the slab of NiWO₄ has rearranged, moving an atom of Ni by 1.2 Å. Its bare levels are that slab's, and the work is measured against it."]}, "run_times": ["structure search with the learned potential PET-MAD and D3 (195 atoms): 683 s on 16 vCPUs (Intel Xeon).", "r²SCAN+rVV10 potentials and edges of a bulk crystal in our DFT code, 2 runs (3 to 24 atoms): 3 to 18 s each on 16 vCPUs (AMD EPYC).", "HSE06 band edges of a bulk crystal in our DFT code (3 atoms): 7 s on 16 vCPUs (Intel Xeon).", "HSE06 band edges of a bulk crystal in our DFT code (24 atoms): 15 s on 60 vCPUs (AMD EPYC).", "r²SCAN+rVV10 relaxation of a slab in our DFT code, 3 runs (96 to 195 atoms): 130 to 1,648 s each on 16 vCPUs (AMD EPYC, Intel Xeon).", "r²SCAN+rVV10 single point of a slab in our DFT code, 3 runs (96 to 195 atoms): 37 to 597 s each on 16 vCPUs (AMD EPYC, Intel Xeon)."]}